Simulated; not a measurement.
{"material": "P-6m2 GaSe(0001) on Fm-3m MgSe(100)", "family": "junctions of semiconductors and insulators", "design": {"substrate": "MgSe", "film": "GaSe", "fit": 1}, "method": "One abrupt interface between two stoichiometric slabs in vacuum, at 0 K, with the film strained to the substrate. Indices are on the axes of each space group's standard setting. Each crystal was relaxed beforehand in r²SCAN+rVV10 in VASP. The learned potential PET-MAD ranked its faces and endings, and with D3 chose the arrangement, and but for magnetic metals and some other magnets set the film's thinning and inner displacements and each slab's far face, which DFT holds as they are. r²SCAN+rVV10 in our DFT code (PAW, 480 eV, dipole correction) relaxed up to 6 Å on each side of the interface, and the same atoms of each slab alone, for up to three pairs of endings. The values are those of the pair with the highest work of separation less the cost of its two cuts, which is the potential's less what the bare slabs gain in DFT. Band edges are those of the unstrained bulk crystals in HSE06, plus any spin–orbit shift from r²SCAN in VASP, lined up by the atoms' potentials in each slab's middle, and followed to the interface along any field there.", "check_against_measurements": {"summary": "The valence offsets were compared with published measurements on 103 pairs, whatever face was measured, and the conduction offsets on 40, many of them derived from measured gaps. They were 0.91 and 0.93 eV off (root mean square). Half of the valence offsets were within 0.38 eV, but 19 missed by over 1 eV, and the worst by 3.9 eV. Sorted afterwards, those with a face that is said to be made neutral by a partly filled plane, or with a warning of a field, did no better than predicting no change, and those with a gap of over 6 eV were about 1.2 eV off. The work and the dipole are unchecked. About a fifth of the library was added after this comparison: most of its magnets, ordered alloys and semimetals, every crystal of over 24 atoms, and those with Pr, Nd or a noble gas.", "properties": {"valence offset": {"bar": "missed, with a mean error in a change of 0.92 eV, against a bar of 0.35 and 1.76 for predicting no change", "least_change_taken_as_resolved": "0.95 eV"}, "conduction offset": {"bar": "missed, with a mean error in a change of 0.70 eV, against a bar of 0.35 and 1.42 for predicting no change", "least_change_taken_as_resolved": "0.95 eV"}}}, "known_limit": "Our DFT code often warns that a k-mesh, which is shifted off Γ, lacks the crystal's symmetry. For 107 bulk crystals with that warning, the HSE06 gaps were within 0.1 eV of VASP's. Its effect on the slabs is untested.", "warnings": ["Nothing tests how far the two crystals would react in time, or whether this interface could be grown. Other faces, endings or oxygen contents can give very different values."], "substrate": {"formula": "MgSe", "space_group": "Fm-3m", "lattice_lengths_A": [5.451, 5.451, 5.451], "face": "(100)", "cells_in_the_ending": 1, "outer_planes_before_relaxing": "MgSe, MgSe at 2.7 Å", "on_the_relaxed_bare_face": "each element's outermost atom lies at a depth of 0.0 Å for Se and 0.2 Å for Mg", "hse06_gap_eV": 2.54, "r2scan_rvv10_gap_without_spin_orbit_coupling_eV": 2.47, "spin_orbit_coupling_included": true, "bare_ionisation_energy_eV": 5.51, "bare_electron_affinity_eV": 2.97}, "film": {"formula": "GaSe", "space_group": "P-6m2", "lattice_lengths_A": [3.76, 3.76, 16.028], "face": "(0001)", "cells_in_the_ending": 1, "outer_planes_before_relaxing": "Se, Ga at 1.2 Å", "on_the_relaxed_bare_face": "each element's outermost atom lies at a depth of 0.0 Å for Se and 1.2 Å for Ga", "note": "The lattice lengths are the unstrained crystal's, and the bare levels the strained film's.", "hse06_gap_eV": 1.78, "r2scan_rvv10_gap_without_spin_orbit_coupling_eV": 1.39, "spin_orbit_coupling_included": true, "bare_ionisation_energy_eV": 5.45, "bare_electron_affinity_eV": 3.67}, "fit": "6 cells of GaSe(0001) on 5 of MgSe(100), with [1-210] along [011], in 74.3 Å² and 166 atoms; the film is strained by +2.5% and −1.4% in the plane and −0.2% along its normal", "values": {"valence_offset_eV": 0.01, "conduction_offset_eV": -0.74, "work_of_separation_J_per_m2": 0.24, "shortest_distance_across_A": 3.61, "interface_dipole_eV": -0.05, "alignment": "between types I and II, as the two valence edges are nearly level"}, "standard_errors": {"valence_offset_eV": 0.04, "conduction_offset_eV": 0.04, "interface_dipole_eV": 0.05}, "definitions": {"valence_offset_eV": "The film's valence edge less the substrate's.", "conduction_offset_eV": "The film's conduction edge less the substrate's.", "work_of_separation_J_per_m2": "The energy to part the interface into two relaxed slabs, with the film still strained.", "shortest_distance_across_A": "The shortest distance between an atom of the substrate and one of the film.", "interface_dipole_eV": "How far joining raises the film's levels against the substrate's, from where a common vacuum level puts them.", "standard_errors": "Rough allowances for tied endings, a field in a slab, charge in r²SCAN's bands or a semimetal's gap on the k-mesh. They aren't statistical, and leave out the method's own error."}, "search": ["the learned potential PET-MAD, with D3's dispersion, relaxed 32 placings of 2 pairs of endings, and has a work of separation of 0.27 J/m² for this one", "MgSe ends, before relaxing and in one cell of its face, in MgSe, MgSe at 2.7 Å", "GaSe ends, before relaxing and in one cell of its face, in Se, Ga at 1.2 Å"], "other_endings": ["in the same DFT with GaSe ending in another arrangement of the same planes, which ranks 0.00 J/m² behind: valence offset −0.06 eV, conduction offset −0.82 eV, dipole −0.14 eV and work of separation 0.24 J/m², with a bare ionisation energy of 5.43 eV for GaSe and Se–Se nearest across (its joined cell's furthest atom, of Mg, moved 0.14 Å)", "another pair of endings ties with the first, in this ranking or in the potential's alone, so its values could have come first"], "bonding": "shortest distance across 3.61 Å (Se–Se, the film's atom first); contacts within 1.17 times their covalent radii and 0.7 Å of both atoms' shortest: none", "structure": {"cell_A": [[3.854, 0.0, 0.0], [0.0, 19.272, 0.0], [0.0, 0.0, 64.0]], "symbols": "Mg Se Mg Se Mg Se Mg Se Mg Se Mg Se Mg Se Mg Se Mg Se Mg Se Mg Se Mg Se Mg Se Mg Se Mg Se Mg Se Mg Se Mg Se Mg Se Mg Se Mg Se Mg Se Mg Se Mg Se Mg Se Mg Se Mg Se Mg Se Mg Se Mg Se Mg Se Mg Se Mg Se Mg Se Mg Se Se Ga Ga Se Se Ga Ga Se Se Ga Ga Se Se Ga Ga Se Se Ga Ga Se Se Ga Ga Se Se Ga Ga Se Se Ga Ga Se Se Ga Ga Se Se Ga Ga Se Se Ga Ga Se Se Ga Ga Se Se Ga Ga Se Se Ga Ga Se Se Ga Ga Se Se Ga Ga Se Se Ga Ga Se Se Ga Ga Se Se Ga Ga Se Se Ga Ga Se Se Ga Ga Se Se Ga Ga Se Se Ga Ga Se Se Ga Ga Se", "substrate_atoms": 70, "positions_from_the_learned_potential_A": [[0.01, 3.85, 7.86], [1.93, 1.92, 7.64], [1.93, 1.93, 10.38], [3.85, 3.85, 10.49], [0.0, 3.85, 13.17], [1.93, 1.93, 13.17], [1.93, 1.93, 15.9], [0.0, 3.85, 15.9], [0.0, 3.85, 18.62], [1.93, 1.93, 18.62], [1.93, 1.92, 21.4], [0.0, 3.86, 21.32], [0.01, 19.26, 23.96], [1.93, 1.92, 24.11], [0.01, 7.71, 7.86], [1.93, 5.77, 7.64], [1.93, 5.78, 10.38], [3.85, 7.71, 10.49], [0.0, 7.71, 13.17], [1.93, 5.78, 13.17], [1.93, 5.78, 15.9], [0.0, 7.71, 15.9], [0.0, 7.71, 18.62], [1.93, 5.78, 18.62], [1.93, 5.79, 21.41], [0.0, 7.71, 21.32], [0.01, 3.86, 23.93], [1.94, 5.78, 24.17], [0.01, 11.56, 7.86], [1.93, 9.63, 7.64], [1.93, 9.64, 10.38], [3.85, 11.56, 10.49], [0.0, 11.56, 13.17], [1.93, 9.64, 13.17], [1.93, 9.64, 15.9], [0.0, 11.56, 15.9], [0.0, 11.56, 18.62], [1.93, 9.64, 18.62], [1.93, 9.65, 21.4], [0.0, 11.57, 21.33], [0.0, 7.72, 23.93], [1.93, 9.65, 24.12], [0.01, 15.41, 7.86], [1.93, 13.48, 7.64], [1.93, 13.49, 10.38], [3.85, 15.42, 10.49], [0.0, 15.42, 13.17], [1.93, 13.49, 13.17], [1.93, 13.49, 15.9], [0.0, 15.42, 15.9], [0.0, 15.42, 18.62], [1.93, 13.49, 18.62], [1.93, 13.49, 21.41], [0.0, 15.41, 21.32], [0.01, 11.58, 23.98], [1.94, 13.5, 24.16], [0.01, 19.27, 7.86], [1.93, 17.34, 7.64], [1.93, 17.35, 10.38], [3.85, 19.27, 10.49], [0.0, 19.27, 13.17], [1.93, 17.34, 13.17], [1.93, 17.34, 15.9], [0.0, 19.27, 15.9], [0.0, 19.27, 18.62], [1.93, 17.34, 18.62], [1.93, 17.34, 21.41], [0.0, 19.26, 21.32], [0.0, 15.42, 23.94], [1.93, 17.34, 24.16], [2.02, 17.44, 56.36], [0.09, 18.48, 55.21], [0.09, 18.48, 52.77], [2.02, 17.44, 51.62], [0.09, 18.49, 48.35], [0.09, 16.32, 47.2], [0.09, 16.33, 44.77], [0.09, 18.49, 43.62], [2.01, 17.43, 40.36], [0.09, 18.48, 39.21], [0.09, 18.48, 36.78], [2.02, 17.44, 35.63], [0.09, 18.49, 32.36], [0.09, 16.33, 31.21], [0.09, 16.35, 28.76], [0.09, 18.52, 27.6], [0.09, 14.22, 56.36], [2.02, 15.27, 55.21], [2.02, 15.27, 52.77], [0.09, 14.22, 51.62], [2.02, 15.27, 48.35], [2.02, 13.11, 47.2], [2.02, 13.11, 44.77], [2.02, 15.28, 43.62], [0.08, 14.22, 40.36], [2.01, 15.27, 39.21], [2.02, 15.27, 36.78], [0.09, 14.22, 35.63], [2.02, 15.27, 32.36], [2.02, 13.1, 31.19], [2.02, 13.1, 28.73], [2.02, 15.29, 27.61], [2.02, 11.01, 56.36], [0.09, 12.06, 55.21], [0.09, 12.06, 52.77], [2.02, 11.01, 51.62], [0.09, 12.06, 48.35], [0.09, 9.9, 47.2], [0.09, 9.9, 44.77], [0.09, 12.07, 43.62], [2.01, 11.01, 40.36], [0.09, 12.05, 39.21], [0.09, 12.06, 36.78], [2.02, 11.01, 35.63], [0.09, 12.06, 32.36], [0.09, 9.9, 31.21], [0.09, 9.89, 28.77], [0.09, 12.04, 27.58], [0.09, 7.8, 56.36], [2.02, 8.85, 55.21], [2.02, 8.85, 52.77], [0.09, 7.8, 51.62], [2.02, 8.85, 48.35], [2.02, 6.69, 47.2], [2.02, 6.69, 44.77], [2.02, 8.86, 43.62], [0.08, 7.79, 40.36], [2.01, 8.84, 39.21], [2.02, 8.85, 36.78], [0.09, 7.8, 35.63], [2.02, 8.85, 32.36], [2.02, 6.68, 31.22], [2.01, 6.66, 28.79], [2.02, 8.82, 27.66], [2.02, 4.59, 56.36], [0.09, 5.63, 55.21], [0.09, 5.63, 52.77], [2.02, 4.59, 51.62], [0.09, 5.64, 48.35], [0.09, 3.47, 47.2], [0.09, 3.48, 44.77], [0.09, 5.64, 43.62], [2.01, 4.58, 40.36], [0.09, 5.63, 39.21], [0.09, 5.63, 36.78], [2.02, 4.59, 35.63], [0.09, 5.64, 32.36], [0.09, 3.48, 31.23], [0.09, 3.48, 28.81], [0.08, 5.63, 27.64], [0.09, 1.38, 56.36], [2.02, 2.42, 55.21], [2.02, 2.42, 52.77], [0.09, 1.38, 51.62], [2.02, 2.43, 48.35], [2.02, 0.26, 47.2], [2.02, 0.27, 44.77], [2.02, 2.43, 43.62], [0.08, 1.37, 40.36], [2.01, 2.42, 39.21], [2.02, 2.42, 36.78], [0.09, 1.38, 35.63], [2.02, 2.43, 32.36], [2.02, 0.26, 31.21], [2.01, 0.27, 28.77], [2.02, 2.45, 27.67]], "relaxed_positions_A": [[0.01, 3.85, 7.86], [1.93, 1.92, 7.64], [1.93, 1.93, 10.38], [3.85, 3.85, 10.49], [0.0, 3.85, 13.17], [1.93, 1.93, 13.17], [1.93, 1.93, 15.9], [0.0, 3.85, 15.9], [0.0, 3.85, 18.62], [1.93, 1.93, 18.62], [1.93, 1.92, 21.4], [0.0, 3.86, 21.32], [0.0, 19.26, 23.96], [1.92, 1.92, 24.12], [0.01, 7.71, 7.86], [1.93, 5.77, 7.64], [1.93, 5.78, 10.38], [3.85, 7.71, 10.49], [0.0, 7.71, 13.17], [1.93, 5.78, 13.17], [1.93, 5.78, 15.9], [0.0, 7.71, 15.9], [0.0, 7.71, 18.62], [1.93, 5.78, 18.62], [1.93, 5.78, 21.41], [0.0, 7.71, 21.32], [0.0, 3.86, 23.93], [1.93, 5.79, 24.17], [0.01, 11.56, 7.86], [1.93, 9.63, 7.64], [1.93, 9.64, 10.38], [3.85, 11.56, 10.49], [0.0, 11.56, 13.17], [1.93, 9.64, 13.17], [1.93, 9.64, 15.9], [0.0, 11.56, 15.9], [0.0, 11.56, 18.62], [1.93, 9.64, 18.62], [1.93, 9.65, 21.4], [0.0, 11.57, 21.33], [0.0, 7.72, 23.93], [1.92, 9.65, 24.13], [0.01, 15.41, 7.86], [1.93, 13.48, 7.64], [1.93, 13.49, 10.38], [3.85, 15.42, 10.49], [0.0, 15.42, 13.17], [1.93, 13.49, 13.17], [1.93, 13.49, 15.9], [0.0, 15.42, 15.9], [0.0, 15.42, 18.62], [1.93, 13.49, 18.62], [1.93, 13.49, 21.41], [0.0, 15.42, 21.33], [0.0, 11.58, 23.97], [1.93, 13.5, 24.17], [0.01, 19.27, 7.86], [1.93, 17.34, 7.64], [1.93, 17.35, 10.38], [3.85, 19.27, 10.49], [0.0, 19.27, 13.17], [1.93, 17.34, 13.17], [1.93, 17.34, 15.9], [0.0, 19.27, 15.9], [0.0, 19.27, 18.62], [1.93, 17.34, 18.62], [1.93, 17.34, 21.41], [0.0, 19.26, 21.33], [0.0, 15.42, 23.94], [1.93, 17.34, 24.18], [2.02, 17.44, 56.37], [0.09, 18.48, 55.22], [0.09, 18.48, 52.78], [2.02, 17.44, 51.63], [0.09, 18.49, 48.36], [0.09, 16.33, 47.21], [0.09, 16.33, 44.78], [0.09, 18.49, 43.63], [2.01, 17.43, 40.37], [0.08, 18.48, 39.22], [0.09, 18.48, 36.79], [2.02, 17.44, 35.64], [0.09, 18.49, 32.37], [0.09, 16.33, 31.22], [0.09, 16.34, 28.78], [0.09, 18.51, 27.62], [0.09, 14.23, 56.37], [2.02, 15.27, 55.22], [2.02, 15.27, 52.78], [0.09, 14.23, 51.63], [2.02, 15.28, 48.36], [2.02, 13.11, 47.21], [2.02, 13.12, 44.78], [2.02, 15.28, 43.63], [0.08, 14.22, 40.37], [2.01, 15.27, 39.22], [2.01, 15.27, 36.79], [0.09, 14.23, 35.64], [2.02, 15.28, 32.37], [2.02, 13.11, 31.21], [2.02, 13.1, 28.76], [2.02, 15.28, 27.63], [2.02, 11.01, 56.37], [0.09, 12.06, 55.22], [0.09, 12.06, 52.78], [2.02, 11.01, 51.63], [0.09, 12.07, 48.36], [0.09, 9.9, 47.21], [0.09, 9.91, 44.78], [0.09, 12.07, 43.63], [2.01, 11.01, 40.37], [0.08, 12.06, 39.22], [0.09, 12.06, 36.79], [2.02, 11.01, 35.64], [0.09, 12.07, 32.37], [0.09, 9.9, 31.23], [0.09, 9.89, 28.8], [0.09, 12.04, 27.61], [0.09, 7.8, 56.37], [2.02, 8.85, 55.22], [2.02, 8.85, 52.78], [0.09, 7.8, 51.63], [2.02, 8.85, 48.36], [2.02, 6.69, 47.21], [2.02, 6.69, 44.78], [2.02, 8.86, 43.63], [0.08, 7.8, 40.37], [2.01, 8.84, 39.22], [2.01, 8.85, 36.79], [0.09, 7.8, 35.64], [2.02, 8.85, 32.37], [2.02, 6.68, 31.23], [2.02, 6.66, 28.81], [2.02, 8.83, 27.68], [2.02, 4.59, 56.37], [0.09, 5.64, 55.22], [0.09, 5.64, 52.78], [2.02, 4.59, 51.63], [0.09, 5.64, 48.36], [0.09, 3.48, 47.21], [0.09, 3.48, 44.78], [0.09, 5.65, 43.63], [2.01, 4.59, 40.37], [0.08, 5.63, 39.22], [0.09, 5.64, 36.79], [2.02, 4.59, 35.64], [0.09, 5.64, 32.37], [0.09, 3.48, 31.24], [0.09, 3.49, 28.83], [0.09, 5.64, 27.66], [0.09, 1.38, 56.37], [2.02, 2.42, 55.22], [2.02, 2.42, 52.78], [0.09, 1.38, 51.63], [2.02, 2.43, 48.36], [2.02, 0.27, 47.21], [2.02, 0.27, 44.78], [2.02, 2.43, 43.63], [0.08, 1.37, 40.37], [2.01, 2.42, 39.22], [2.01, 2.42, 36.79], [0.09, 1.38, 35.64], [2.02, 2.43, 32.37], [2.02, 0.26, 31.22], [2.02, 0.27, 28.79], [2.02, 2.45, 27.69]], "largest_force_eV_per_A": 0.011}, "run_times": ["structure search with the learned potential PET-MAD and D3 (166 atoms): 177 s on 16 vCPUs (AMD EPYC).", "r²SCAN+rVV10 potentials and edges of a bulk crystal in our DFT code, 2 runs (2 to 8 atoms): 5 s each on 16 vCPUs (AMD EPYC).", "HSE06 band edges of a bulk crystal in our DFT code, 2 runs (2 to 8 atoms): 6 to 9 s each on 16 vCPUs (AMD EPYC).", "r²SCAN+rVV10 relaxation of a slab in our DFT code, 5 runs (70 to 166 atoms): 59 to 510 s each on 16 vCPUs (AMD EPYC, Intel Xeon).", "r²SCAN+rVV10 single point of a slab in our DFT code, 5 runs (70 to 166 atoms): 47 to 343 s each on 16 vCPUs (AMD EPYC)."]}